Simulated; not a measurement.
{"series": "Thermal ALD on Pt(111) with Al(CH3)3", "what_changes": "the metal's precursor", "about": "These values are gathered from the members' own records, and the series may have further members that aren't given here. A pair of members is compared in the methods that have both. The methods disagree on it if two put it in opposite orders, each by more than any stated margin, and it's otherwise too close to tell if one is within that margin. Signs are counted likewise. A percentage is null where the mean size is within the margin. Agreement between methods doesn't show that they're right.", "quantities": [{"quantity": "the width of the film's window of self-limited growth up to 400 °C, in K (25 for each temperature in it)", "methods_and_checks": ["Our own mean-field simulations of thermal ALD on one face of the film, every 25 °C from 50 to 650 °C, with rate constants from plane-wave DFT: rev-vdW-DF2's structures and vibrations, and each functional's single points. Doses are 10 Pa of the precursor for 2 s and 100 Pa of each co-reactant for 10 s. optB88-vdW is close kin to rev-vdW-DF2, and RPBE has no dispersion, which can give a molecule a false barrier to landing. The model has only the film's own surface and buries free carbon only where a quantity says so, so it can miss the decomposition that ends a real window. It assumes that by-products never return, so that an uphill cycle can run, that a dose of Si or B limits itself, and that just one layer of a compound film can react in a cycle, and mixes freely. It also assumes that H and a co-reactant's own species don't crowd the precursor's, though in DFT's layers they do. Many windows rest on that, so a note gives rev-vdW-DF2's value with shared crowding where it differs. Each cycle has its own list of steps, whose choice can change a carbon-bearing precursor's growth hundreds of times, and decide whether there is any. A full layer can jam, since a step's products need their whole size in it, which can give a false lack of growth. Growth can be very sensitive to those sizes: making one residue 7% smaller cut one cycle's a hundredfold, and giving fragments that differ only in H their own sizes, in place of one, moved some onsets by over 200 K, in several functionals alike. Growth counts as the film's where it's near its composition, the precursor doesn't go on depositing with its residues, and no one foreign solid stays favoured, with over one atom a nm² of its foreign elements on the face, through all the doses (in unlimited growth, the precursor's) of the last cycle, or of most of the last ones where they swing. One usually is after some dose, so a real film may be impure. Growth doesn't count as self-limited where a longer dose of the precursor, or of a co-reactant with Al or Zn, was found to raise the deposit steeply, to several layers. All four functionals put every checked deposition from a halide, a carbonyl or RuO4 too far uphill, by about half of its enthalpy's mean size, so a lack of growth, or etching, may be false even where they agree. This model missed our pass mark against published processes (70% of each outcome right, and temperatures within 50 K, better than guessing their median and 75% in order). So did an earlier version, whose cases guided its changes. It ran at its own doses, on flat faces, and is fitted to no case, but wasn't built blind to any. Growth counted, self-limited or not, at any temperature that the paper tried, unless one foreign solid stayed favoured. The figures are rev-vdW-DF2's. Its new cases are too few for a pass. Of 6 processes that grew the metal, it grew it in 3, but all of those are just old cases with one more dose. In 6 that grew an oxide or a nitride, it grew no metal, but nothing else either. For 7 precursors, its temperatures of decomposition were a mean 219 K from the published ones (42% of the absolute temperature; +162 K with its sign), or 120 K (23%; +40 K) if their carbon can become graphite, against 85 K for guessing their median. Many of the published ones are only upper bounds, and one is disputed. On the old cases, which are no test of the changes, it grew the metal in 19 of the 24 that did (RPBE in 4, and rev-vdW-DF2 in 2 if every adsorbate crowds every other), and wrongly in 3 of the 11 that didn't. It was off by 78 K (16%; +58 K) in 18 lowest reported temperatures of growth, against 47 K for guessing, and by 267 K (50%; +255 K) in 8 of decomposition, or 126 K (24%; +37 K) with graphite, against 86 K. Temperatures outside 50 to 650 °C count as those ends, and without graphite 9 of the 15 precursors didn't decompose below 650 °C. Most of the processes that grew the metal burn the ligands of Ru, Rh or Ir, and none confirms the model's growth from a chloride, or of a silicide or an aluminide. The model also missed our pass mark on published processes for Co, Cu, Ni, Pt, W and four nitrides, with no silicide or aluminide among them. They were listed beforehand, but the model was then changed after runs on closely related cycles, and a few weren't calculated. In rev-vdW-DF2 it grew the metal in 13 of 15 that did (7 if every adsorbate crowds every other, and 4 in RPBE), though two of those were only a Cu precursor's own decomposition. The count stayed at 13 until more of nitrogen's steps were added, which made it 14, but that came after these results had been seen, so the gain is no test. It grew the metal in just 2 of 12 more that had been set aside as poorer tests. It grew a conducting nitride in 2 of 10 that did, and only from 450 °C. Of 28 that gave an oxide, another nitride or nothing, it wrongly grew the conductor in 11 (4 with that crowding), and nothing in 14. With O₂ or O₃ as the only co-reactant, all 12 processes of Co, Cu, Ni and W really gave oxides, but it gave the metal in 7. It was off by a mean 122 K (23% of the absolute temperature; +89 K with its sign) in 11 lowest reported temperatures of growth, most of all on the nitrides, against 79 K for guessing their median. In 11 temperatures of decomposition, many only bounds and none on Cu or Ni, it was off by 264 K (51%; +264 K), or 135 K (26%; +84 K) with graphite, against 66 K. Those figures count as 650 °C the 2 that didn't grow below that, and the 7 that didn't decompose (1 with graphite)."], "members": [{"member": "Pt(acac)2", "note": "The precursor's carbon has no sink in the model's main runs, so any that stays shuts the face, and limits the growth by assumption. A lack of deposition by the precursor alone, or a window's upper end, is therefore no sign that it's stable. In the other limit, if its carbon can also become graphite with no barrier, which may be too easy, the precursor alone first goes on depositing at 175 °C in rev-vdW-DF2. Only bare C atoms and chains become graphite, so any other fragments can jam the face, and delay that by over 100 K. Near or below the simulated amounts of Al(CH3)*, DFT's layers rebuild the face or react, so their saturation is unsure, and a real face may go on reacting.", "rev-vdW-DF2": 0.0, "r²SCAN+rVV10": 0.0, "optB88-vdW": 0.0, "RPBE": 0.0}, {"member": "PtF6", "note": "AlF or AlF3 or PtF4 leaves as fast as its vapour pressure in the model allows at 50 to 75 and 325 to 475 °C in rev-vdW-DF2; 175 and 425 to 650 °C in r²SCAN+rVV10; 100 to 125, 250, 325 to 375 and 425 to 550 °C in optB88-vdW; 150 to 200 °C in RPBE. That rate is an upper bound, and the pressure can be several powers of ten off, so any etching, onset or end of growth there is unsure. At 325 °C in rev-vdW-DF2 the cycles don't settle, but swing, and their mean is given. Such swings need the model's uniform layer, and may not be real. Near or below the simulated amounts of AlF* and CHC*, DFT's layers rebuild the face or react, so their saturation is unsure, and a real face may go on reacting.", "rev-vdW-DF2": 0.0, "r²SCAN+rVV10": 0.0, "optB88-vdW": 0.0, "RPBE": 0.0}], "agreement": {"margin": 25.0, "all methods but RPBE": {"on_each_member's_sign": {"agree": 0, "disagree": 0, "too_close_to_tell": 2}, "on_each_pair's_order": {"agree": 0, "disagree": 0, "too_close_to_tell": 1}}, "all methods": {"on_each_member's_sign": {"agree": 0, "disagree": 0, "too_close_to_tell": 2}, "on_each_pair's_order": {"agree": 0, "disagree": 0, "too_close_to_tell": 1}}, "r²SCAN+rVV10 against rev-vdW-DF2": {"on_each_member's_sign": {"agree": 0, "disagree": 0, "too_close_to_tell": 2}, "on_each_pair's_order": {"agree": 0, "disagree": 0, "too_close_to_tell": 1}, "mean_difference": 0.0, "mean_absolute_difference_as_percent_of_the_mean_size": null, "mean_absolute_difference_in_changes_between_members_as_percent_of_their_mean_size": null}, "optB88-vdW against rev-vdW-DF2": {"on_each_member's_sign": {"agree": 0, "disagree": 0, "too_close_to_tell": 2}, "on_each_pair's_order": {"agree": 0, "disagree": 0, "too_close_to_tell": 1}, "mean_difference": 0.0, "mean_absolute_difference_as_percent_of_the_mean_size": null, "mean_absolute_difference_in_changes_between_members_as_percent_of_their_mean_size": null}, "RPBE against rev-vdW-DF2": {"on_each_member's_sign": {"agree": 0, "disagree": 0, "too_close_to_tell": 2}, "on_each_pair's_order": {"agree": 0, "disagree": 0, "too_close_to_tell": 1}, "mean_difference": 0.0, "mean_absolute_difference_as_percent_of_the_mean_size": null, "mean_absolute_difference_in_changes_between_members_as_percent_of_their_mean_size": null}}}]}